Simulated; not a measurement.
{"series": "Adsorption of the hydrides of C, N, O and F on bare monoclinic ZrO₂(-111), beyond DFT", "what_changes": "the element", "about": "These values are gathered from the members' own records, and the series may have further members that aren't given here. A pair of members is compared in the methods that have both. The methods disagree on it if two put it in opposite orders, each by more than any stated margin, and it's otherwise too close to tell if one is within that margin. Signs are counted likewise. A percentage is null where the mean size is within the margin. Agreement between methods doesn't show that they're right.", "quantities": [{"quantity": "adsorption energy, in eV", "methods_and_checks": ["Plane-wave PAW DFT, with one adsorbate in a periodic slab's cell. A learned potential proposed the poses, r²SCAN+rVV10 relaxed the best, and the other functionals took its lowest structure, which they relaxed again on metals and left as it was elsewhere, so another form may be lower in them. Each value is for the lowest structure found in which the adsorbate stays whole, counted from the clean slab and the free adsorbate, and is negative for binding. A member that reacted in every start, or in effect in its lowest structure, is missing. Reactions weren't searched for and no barrier was calculated, so a member with no remark on a lower product may be only metastable too. Members can also differ in their cell, as each one's coverage shows, and unlike surfaces in their slab's thickness and in how fully they're ended. The methods beyond DFT are single points on r²SCAN+rVV10's structures. The RPA takes the whole slab and PBEsol's orbitals, and rSE adds renormalised single excitations. A CCSD(T)-corrected value is RPA+rSE's on the slab, or failing that r²SCAN+rVV10's, plus CCSD(T)'s difference from it on a capped cluster."], "members": [{"member": "CH4", "note": "0.8 per nm²; H partly bonded to the surface's Zr at 2.64 Å; in RPA+rSE its class is unchecked against measurements", "RPA+rSE": -0.28, "RPA": -0.2, "r²SCAN+rVV10": -0.29, "rev-vdW-DF2": -0.22, "RPBE-D3": -0.22, "HSE06-D3": -0.31, "ωB97M-V": -0.3}, {"member": "NH3", "note": "0.8 per nm²; N bonded to the surface's Zr at 2.38 Å, hydrogen-bonded; in RPA+rSE its class is unchecked against measurements", "RPA+rSE": -1.33, "RPA": -1.23, "r²SCAN+rVV10": -1.32, "rev-vdW-DF2": -1.21, "RPBE-D3": -1.13, "HSE06-D3": -1.3, "ωB97M-V": -1.34}, {"member": "H2O", "note": "0.8 per nm²; O bonded to the surface's Zr at 2.26 Å, hydrogen-bonded; the search also met a lower product of a reaction, at -1.52 eV in r²SCAN+rVV10; in RPA+rSE its class is unchecked against measurements", "RPA+rSE": -1.28, "RPA": -1.14, "r²SCAN+rVV10": -1.34, "rev-vdW-DF2": -1.18, "RPBE-D3": -1.02, "HSE06-D3": -1.27, "ωB97M-V": -1.31}, {"member": "HF", "note": "0.8 per nm²; F bonded to the surface's Zr at 2.45 Å, hydrogen-bonded; the search also met a lower product of a reaction, at -2.10 eV in r²SCAN+rVV10; in r²SCAN+rVV10 its class is unchecked against measurements; in RPA+rSE its class is unchecked against measurements; a value beyond DFT has a doubt", "RPA+rSE": -0.36, "RPA": -0.2, "r²SCAN+rVV10": -0.43, "rev-vdW-DF2": -0.31, "RPBE-D3": -0.19, "HSE06-D3": -0.33, "ωB97M-V": -0.33}], "agreement": {"margin": 0.05, "all methods": {"on_each_member's_sign": {"agree": 4, "disagree": 0}, "on_each_pair's_order": {"agree": 4, "disagree": 0, "too_close_to_tell": 2}}, "RPA against RPA+rSE": {"on_each_member's_sign": {"agree": 4, "disagree": 0}, "on_each_pair's_order": {"agree": 4, "disagree": 0, "too_close_to_tell": 2}, "mean_difference": 0.12, "mean_absolute_difference_as_percent_of_the_mean_size": 14.8, "mean_absolute_difference_in_changes_between_members_as_percent_of_their_mean_size": 6.9}, "r²SCAN+rVV10 against RPA+rSE": {"on_each_member's_sign": {"agree": 4, "disagree": 0}, "on_each_pair's_order": {"agree": 5, "disagree": 0, "too_close_to_tell": 1}, "mean_difference": -0.0325, "mean_absolute_difference_as_percent_of_the_mean_size": 4.6, "mean_absolute_difference_in_changes_between_members_as_percent_of_their_mean_size": 7.1}, "rev-vdW-DF2 against RPA+rSE": {"on_each_member's_sign": {"agree": 4, "disagree": 0}, "on_each_pair's_order": {"agree": 5, "disagree": 0, "too_close_to_tell": 1}, "mean_difference": 0.0825, "mean_absolute_difference_as_percent_of_the_mean_size": 10.2, "mean_absolute_difference_in_changes_between_members_as_percent_of_their_mean_size": 6.1}, "RPBE-D3 against RPA+rSE": {"on_each_member's_sign": {"agree": 4, "disagree": 0}, "on_each_pair's_order": {"agree": 4, "disagree": 0, "too_close_to_tell": 2}, "mean_difference": 0.173, "mean_absolute_difference_as_percent_of_the_mean_size": 21.2, "mean_absolute_difference_in_changes_between_members_as_percent_of_their_mean_size": 15.5}, "HSE06-D3 against RPA+rSE": {"on_each_member's_sign": {"agree": 4, "disagree": 0}, "on_each_pair's_order": {"agree": 4, "disagree": 0, "too_close_to_tell": 2}, "mean_difference": 0.01, "mean_absolute_difference_as_percent_of_the_mean_size": 3.1, "mean_absolute_difference_in_changes_between_members_as_percent_of_their_mean_size": 4.9}, "ωB97M-V against RPA+rSE": {"on_each_member's_sign": {"agree": 4, "disagree": 0}, "on_each_pair's_order": {"agree": 4, "disagree": 0, "too_close_to_tell": 2}, "mean_difference": -0.0075, "mean_absolute_difference_as_percent_of_the_mean_size": 2.8, "mean_absolute_difference_in_changes_between_members_as_percent_of_their_mean_size": 4.7}}}]}